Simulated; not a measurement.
{"formula": "CaAgIn6", "space_group": "P4/mmm", "property": "plasma frequency and Fermi velocity", "method": {"name": "r²SCAN", "program": "The DFT code and BoltzTraP2 26.3.1", "known_error": "In our tests on 28 metals, its plasma frequencies missed the measured ones by 13% in the median and were mostly too high, most of all in the magnets Fe and FeSn, at 1.7 and 2.6 times the measured."}, "notes": ["BoltzTraP2 interpolated the bands from 1575 irreducible k-points. The sums over the Fermi surface are at 300 K, without spin–orbit coupling. The plasma frequency is Drude's, unscreened. All electrons are taken to have one mean free path λ, which isn't calculated. Correlations that make electrons heavier are left out."], "structure": {"cell": {"a": 4.782, "c": 9.298}, "sites": [["Ca", "1a", 0, 0, 0], ["Ag", "1b", 0, 0, 0.5], ["In", "2h", 0.5, 0.5, 0.1473], ["In", "4i", 0, 0.5, 0.3298]], "relaxed_in": "r²SCAN", "starting_structure": "a guess, made by putting other elements into a known structure and scaling its cell"}, "values": {"plasma_frequency_eV": 5.04, "rms_fermi_velocity_1e5_m_per_s": 8.77, "resistivity_times_mean_free_path_1e-16_ohm_m2": 18.2, "lowest_plasma_frequency_eV": 4.61, "highest_plasma_frequency_eV": 5.24, "resistivity_times_mean_free_path_along_best_axis_1e-16_ohm_m2": 17.3, "resistivity_times_mean_free_path_along_worst_axis_1e-16_ohm_m2": 20.3}, "ground_state": {"method": "r²SCAN", "program": "dft", "energy_above_hull_meV_per_atom": 44, "magnetic_order": "none"}, "notes_on_the_results": {"notes": ["The plasma frequency is 5.24 eV in the ab plane and 4.61 along c, with a root mean square of 5.04. On their own k-mesh, these sums have 0.34 states per eV and atom at the Fermi level.", "The resistivity times λ is 17.3 × 10⁻¹⁶ Ω m² in the ab plane and 20.3 along c, with a harmonic mean of 18.2."]}, "run_times": {"this_property": ["r²SCAN single point with band energies, 2 runs (8 atoms, 192 k-points): 17 s (bands at 50 k-points) and 30 s (bands at 105 k-points) on 4 vCPUs (Intel Xeon).", "r²SCAN single point with band energies, 7 runs (8 atoms, 192 k-points): from 12 s (bands at 320 k-points) to 53 s (bands at 1,575 k-points) on 16 vCPUs (Intel Xeon), summing to 2.6 min.", "BoltzTraP2, band interpolation and Boltzmann transport, 5 runs (8 atoms, 5 bands): from 8 s (252 irreducible k-points) to 21 s (1,575 irreducible k-points) on 4 vCPUs (AMD EPYC), summing to 58 s.", "Together these used 49 vCPU-minutes."]}}